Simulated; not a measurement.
{"material": "P6₃/mmc Mg(0001) on P-3m1 Ge₂Sb₂Te₅(0001)", "family": "metals on semiconductors and insulators", "design": {"substrate": "Ge2Sb2Te5", "film": "Mg", "fit": 1}, "method": "One abrupt interface between two stoichiometric slabs in vacuum, at 0 K, with the film strained to the substrate. Indices are on the axes of each space group's standard setting. Each crystal was relaxed beforehand in r²SCAN+rVV10 in VASP. The learned potential PET-MAD ranked its faces and endings, and with D3 chose the arrangement, and but for magnetic metals and some other magnets set the film's thinning and inner displacements and each slab's far face, which DFT holds as they are. r²SCAN+rVV10 in our DFT code (PAW, 480 eV, dipole correction) relaxed up to 6 Å on each side of the interface, and the same atoms of each slab alone, for up to three pairs of endings. The values are those of the pair with the highest work of separation less the cost of its two cuts, which is the potential's less what the bare slabs gain in DFT. Band edges are those of the unstrained bulk crystals in HSE06, plus any spin–orbit shift from r²SCAN in VASP, lined up by the atoms' potentials in each slab's middle, and followed to the interface along any field there.", "check_against_measurements": {"summary": "The barriers were compared with published measurements on 249 pairs, whatever face was measured and with a pair's two barriers related by its measured gap, and were 0.45 eV off for electrons and 0.53 for holes (root mean square), with the largest misses on wide gaps. Their differences between two substrates under one metal beat predicting none, though for electrons only narrowly without the gaps of over 5 eV, but those between two metals on one substrate didn't: they were 0.44 eV off against 0.38, though 70% of those measured at 0.2 eV or more had the right sign. The works were compared with those of 62 pairs, mostly from liquid drops on ceramics or glass and then raised by 28% (the median by which the solid metals' calculated surface energies exceed their liquids' measured surface tensions), and were 0.76 J/m² too high on average, most of all on nitrides, SiC and diamond, and their differences were worse than predicting none (1.04 against 0.54 J/m²). The dipole is unchecked. Where two metals' barriers were calculated to differ by 0.65 eV or more, the measured difference was typically a third of that, so a ranking of metals is the calculation's, and may not hold in real contacts. The 25 electron barriers that were calculated at 0.6 eV or less, with 1.5 eV or more for holes, were 0.5 eV too low on average. About a fifth of the library was added after this comparison: most of its magnets, ordered alloys and semimetals, every crystal of over 24 atoms, and those with Pr, Nd or a noble gas. Eleven electron barriers with those metals, seven of them Cr's, were then 0.77 eV off, or 0.43 without Cr on BN, which was 2.2 eV too low. Three more were stopped unfinished.", "properties": {"electron barrier": {"bar": "missed, with an error in a change of substrate of 0.63 eV, against a bar of 0.40 and 1.31 for predicting no change", "least_change_taken_as_resolved": "0.65 eV"}, "hole barrier": {"bar": "missed, with an error in a change of substrate of 0.80 eV, against a bar of 0.40 and 1.71 for predicting no change", "least_change_taken_as_resolved": "0.8 eV"}}, "failed": {"a barrier's change between two metals on one substrate": "an error of 0.44 eV, against a bar of 0.40 and 0.38 for predicting no change", "work of separation": "an error in a change of 1.04 J/m², against a bar of 0.45 and 0.54 for predicting no change"}}, "known_limit": "Against measurements of liquid metals on crystals with a gap, this method's works of separation did worse than predicting no change. They are those of ideal, clean faces, and can be many times the measured ones, above all on diamond, SiC and nitrides.", "warnings": ["Spin–orbit coupling may close or invert Ge₂Sb₂Te₅'s gap, which these edges don't allow for, so they may be out by a few tenths of an eV.", "Ge₂Sb₂Te₅ is a small ordered cell, which stands for a crystal whose mixed atoms are usually disordered. Its gap and band edges may differ from a random one's by a few tenths of an eV.", "Nothing tests how far the two crystals would react in time, or whether this interface could be grown. Other faces, endings or oxygen contents can give very different values."], "caution": "Some of these results are doubtful; see the notes after them.", "substrate": {"formula": "Ge2Sb2Te5", "space_group": "P-3m1", "lattice_lengths_A": [4.243, 4.243, 17.33], "face": "(0001)", "cells_in_the_ending": 1, "outer_planes_before_relaxing": "Te, Sb at 1.7 Å", "on_the_relaxed_bare_face": "each element's outermost atom lies at a depth of 0.0 Å for Te, 1.7 Å for Sb and 5.4 Å for Ge", "hse06_gap_eV": 0.33, "r2scan_rvv10_gap_without_spin_orbit_coupling_eV": 0.37, "spin_orbit_coupling_included": true, "bare_ionisation_energy_eV": 4.68, "bare_electron_affinity_eV": 4.35}, "film": {"formula": "Mg", "space_group": "P6_3/mmc", "lattice_lengths_A": [3.142, 3.142, 5.236], "face": "(0001)", "cells_in_the_ending": 1, "outer_planes_before_relaxing": "Mg, Mg at 2.6 Å", "note": "The lattice lengths are the unstrained crystal's, and the bare levels the strained film's.", "bare_work_function_eV": 3.88}, "fit": "7 cells of Mg(0001) on 4 of Ge₂Sb₂Te₅(0001), with [1-540] along [11-20], in 62.4 Å² and 107 atoms; the film is strained by +2.1% and +2.1% in the plane and −0.9% along its normal", "values": {"electron_barrier_eV": -0.12, "hole_barrier_eV": 0.46, "work_of_separation_J_per_m2": 0.59, "shortest_distance_across_A": 2.87, "interface_dipole_eV": -0.35}, "standard_errors": {"electron_barrier_eV": 0.2, "hole_barrier_eV": 0.2, "interface_dipole_eV": 0.2}, "definitions": {"electron_barrier_eV": "The substrate's conduction edge less the Fermi level.", "hole_barrier_eV": "The Fermi level less the substrate's valence edge.", "work_of_separation_J_per_m2": "The energy to part the interface into two relaxed slabs, with the film still strained.", "shortest_distance_across_A": "The shortest distance between an atom of the substrate and one of the film.", "interface_dipole_eV": "How far joining raises the film's levels against the substrate's, from where a common vacuum level puts them.", "standard_errors": "Rough allowances for tied endings, a field in a slab, charge in r²SCAN's bands or a semimetal's gap on the k-mesh. They aren't statistical, and leave out the method's own error."}, "search": ["the learned potential PET-MAD, with D3's dispersion, relaxed 32 placings, and has a work of separation of 0.82 J/m² for this one", "Ge₂Sb₂Te₅ ends, before relaxing and in one cell of its face, in Te, Sb at 1.7 Å", "Mg ends, before relaxing and in one cell of its face, in Mg, Mg at 2.6 Å"], "other_endings": [], "bonding": "shortest distance across 2.87 Å (Mg–Te, the film's atom first); contacts within 1.17 times their covalent radii and 0.7 Å of both atoms' shortest: Mg–Te 11.2 per nm² at 2.87–2.99 Å", "structure": {"cell_A": [[8.487, 0.0, 0.0], [-4.243, 7.35, 0.0], [0.0, 0.0, 57.6]], "symbols": "Te Sb Te Ge Te Ge Te Sb Te Te Sb Te Ge Te Ge Te Sb Te Te Sb Te Ge Te Ge Te Sb Te Te Sb Te Ge Te Ge Te Sb Te Te Sb Te Ge Te Ge Te Sb Te Te Sb Te Ge Te Ge Te Sb Te Te Sb Te Ge Te Ge Te Sb Te Te Sb Te Ge Te Ge Te Sb Te Mg Mg Mg Mg Mg Mg Mg Mg Mg Mg Mg Mg Mg Mg Mg Mg Mg Mg Mg Mg Mg Mg Mg Mg Mg Mg Mg Mg Mg Mg Mg Mg Mg Mg Mg", "substrate_atoms": 72, "positions_from_the_learned_potential_A": [[2.12, 1.23, 6.61], [0.01, 0.0, 8.32], [0.0, 2.45, 10.33], [2.12, 1.22, 11.99], [0.0, 0.0, 13.71], [0.0, 2.45, 15.43], [2.12, 1.22, 17.09], [0.0, 0.0, 19.12], [0.0, 2.45, 20.82], [2.12, 1.22, 23.93], [0.0, 0.0, 25.64], [0.0, 2.45, 27.67], [2.12, 1.22, 29.32], [0.0, 0.0, 31.04], [0.0, 2.45, 32.76], [2.1, 1.23, 34.58], [4.23, 7.34, 36.45], [0.03, 2.43, 38.4], [0.0, 4.9, 6.61], [-2.12, 3.68, 8.32], [-2.12, 6.13, 10.33], [0.0, 4.9, 11.99], [-2.12, 3.67, 13.71], [-2.12, 6.12, 15.43], [0.0, 4.9, 17.09], [-2.12, 3.67, 19.12], [-2.12, 6.12, 20.82], [0.0, 4.9, 23.93], [-2.12, 3.67, 25.64], [-2.12, 6.12, 27.67], [0.0, 4.9, 29.32], [-2.12, 3.67, 31.04], [-2.12, 6.12, 32.76], [-0.01, 4.9, 34.42], [-2.09, 3.71, 36.4], [-2.15, 6.12, 38.41], [6.37, 1.23, 6.61], [4.25, 0.0, 8.32], [4.25, 2.45, 10.33], [6.36, 1.22, 11.99], [4.24, 0.0, 13.71], [4.24, 2.45, 15.43], [6.36, 1.22, 17.09], [4.24, 0.0, 19.12], [4.24, 2.45, 20.82], [6.36, 1.22, 23.93], [4.24, 0.0, 25.64], [4.24, 2.45, 27.67], [6.36, 1.22, 29.32], [4.24, 0.0, 31.04], [4.24, 2.45, 32.76], [6.36, 1.21, 34.57], [0.01, 7.3, 36.4], [4.24, 2.45, 38.05], [4.25, 4.9, 6.61], [2.13, 3.68, 8.32], [2.12, 6.13, 10.33], [4.24, 4.9, 11.99], [2.12, 3.67, 13.71], [2.12, 6.12, 15.43], [4.24, 4.9, 17.09], [2.12, 3.67, 19.12], [2.12, 6.12, 20.82], [4.24, 4.9, 23.93], [2.12, 3.67, 25.64], [2.12, 6.12, 27.67], [4.24, 4.9, 29.32], [2.12, 3.67, 31.04], [2.12, 6.12, 32.76], [4.26, 4.9, 34.57], [2.07, 3.68, 36.4], [2.11, 6.14, 38.41], [4.27, 2.39, 50.99], [4.87, 0.63, 48.4], [4.26, 2.39, 45.81], [4.88, 0.63, 43.28], [4.27, 2.39, 40.87], [1.84, 4.49, 50.99], [2.45, 2.73, 48.4], [1.84, 4.49, 45.81], [2.43, 2.73, 43.27], [1.79, 4.38, 40.73], [1.23, 1.34, 50.99], [-2.4, 6.93, 48.4], [1.23, 1.34, 45.81], [-2.4, 6.91, 43.24], [1.34, 1.24, 40.7], [-0.58, 6.59, 50.99], [0.02, 4.83, 48.4], [-0.59, 6.59, 45.81], [0.02, 4.84, 43.24], [-0.45, 6.6, 40.73], [-1.19, 3.44, 50.99], [-0.58, 1.68, 48.4], [-1.19, 3.44, 45.81], [-0.56, 1.7, 43.25], [-1.26, 3.55, 40.76], [6.69, 0.29, 50.99], [3.05, 5.88, 48.4], [6.69, 0.29, 45.81], [3.03, 5.9, 43.25], [6.73, 0.43, 40.75], [4.87, 5.54, 50.99], [5.48, 3.78, 48.4], [4.87, 5.54, 45.81], [5.48, 3.8, 43.28], [4.74, 5.5, 40.73]], "relaxed_positions_A": [[2.12, 1.23, 6.61], [0.01, 0.0, 8.32], [0.0, 2.45, 10.33], [2.12, 1.22, 11.99], [0.0, 0.0, 13.71], [0.0, 2.45, 15.43], [2.12, 1.22, 17.09], [0.0, 0.0, 19.12], [0.0, 2.45, 20.82], [2.12, 1.22, 23.93], [0.0, 0.0, 25.64], [0.0, 2.45, 27.67], [2.12, 1.22, 29.32], [0.0, 0.0, 31.04], [0.0, 2.45, 32.76], [2.11, 1.24, 34.46], [4.21, 7.37, 36.45], [0.06, 2.44, 38.38], [0.0, 4.9, 6.61], [-2.12, 3.68, 8.32], [-2.12, 6.13, 10.33], [0.0, 4.9, 11.99], [-2.12, 3.67, 13.71], [-2.12, 6.12, 15.43], [0.0, 4.9, 17.09], [-2.12, 3.67, 19.12], [-2.12, 6.12, 20.82], [0.0, 4.9, 23.93], [-2.12, 3.67, 25.64], [-2.12, 6.12, 27.67], [0.0, 4.9, 29.32], [-2.12, 3.67, 31.04], [-2.12, 6.12, 32.76], [-0.0, 4.9, 34.39], [-2.13, 3.73, 36.39], [-2.15, 6.09, 38.36], [6.37, 1.23, 6.61], [4.25, 0.0, 8.32], [4.25, 2.45, 10.33], [6.36, 1.22, 11.99], [4.24, 0.0, 13.71], [4.24, 2.45, 15.43], [6.36, 1.22, 17.09], [4.24, 0.0, 19.12], [4.24, 2.45, 20.82], [6.36, 1.22, 23.93], [4.24, 0.0, 25.64], [4.24, 2.45, 27.67], [6.36, 1.22, 29.32], [4.24, 0.0, 31.04], [4.24, 2.45, 32.76], [6.36, 1.21, 34.46], [0.01, 7.33, 36.39], [4.25, 2.45, 38.04], [4.25, 4.9, 6.61], [2.13, 3.68, 8.32], [2.12, 6.13, 10.33], [4.24, 4.9, 11.99], [2.12, 3.67, 13.71], [2.12, 6.12, 15.43], [4.24, 4.9, 17.09], [2.12, 3.67, 19.12], [2.12, 6.12, 20.82], [4.24, 4.9, 23.93], [2.12, 3.67, 25.64], [2.12, 6.12, 27.67], [4.24, 4.9, 29.32], [2.12, 3.67, 31.04], [2.12, 6.12, 32.76], [4.25, 4.91, 34.46], [2.06, 3.67, 36.38], [2.11, 6.15, 38.36], [4.27, 2.39, 51.12], [4.87, 0.64, 48.52], [4.27, 2.4, 45.93], [4.89, 0.65, 43.4], [4.26, 2.39, 40.91], [1.84, 4.49, 51.12], [2.45, 2.74, 48.52], [1.84, 4.5, 45.93], [2.45, 2.75, 43.39], [1.79, 4.42, 40.77], [1.24, 1.34, 51.12], [-2.4, 6.94, 48.52], [1.24, 1.35, 45.93], [-2.39, 6.93, 43.36], [1.29, 1.28, 40.79], [-0.58, 6.59, 51.12], [0.02, 4.84, 48.52], [-0.58, 6.6, 45.93], [0.03, 4.85, 43.36], [-0.5, 6.6, 40.78], [-1.19, 3.44, 51.12], [-0.58, 1.69, 48.52], [-1.19, 3.45, 45.93], [-0.56, 1.73, 43.36], [-1.26, 3.52, 40.79], [6.69, 0.29, 51.12], [3.06, 5.89, 48.52], [6.69, 0.3, 45.93], [3.05, 5.9, 43.37], [6.71, 0.38, 40.81], [4.87, 5.54, 51.12], [5.48, 3.79, 48.52], [4.87, 5.55, 45.93], [5.49, 3.81, 43.4], [4.78, 5.52, 40.79]], "largest_force_eV_per_A": 0.019}, "notes_on_the_results": {"warnings": ["The Fermi level has reached r²SCAN's own conduction band, whose carriers hold it back, so the barriers are less sure. The edges are read just behind the relaxed atoms.", "A negative barrier's size isn't reliable, since the edges were corrected after the charge had settled, and the k-mesh misses the band's extremum. It means that there is little or no barrier, and that the other is about the gap."]}, "run_times": ["structure search with the learned potential PET-MAD and D3 (107 atoms): 92 s on 16 vCPUs (AMD EPYC).", "r²SCAN+rVV10 potentials and edges of a bulk crystal in our DFT code (9 atoms): 9 s on 16 vCPUs (AMD EPYC).", "HSE06 band edges of a bulk crystal in our DFT code (9 atoms): 17 s on 16 vCPUs (AMD EPYC).", "r²SCAN+rVV10 relaxation of a slab in our DFT code, 3 runs (35 to 107 atoms): 27 to 319 s each on 16 vCPUs (Intel Xeon).", "r²SCAN+rVV10 single point of a slab in our DFT code, 3 runs (35 to 107 atoms): 48 to 361 s each on 16 vCPUs (AMD EPYC, Intel Xeon)."]}